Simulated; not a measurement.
{"formula": "Ti6InAl5", "space_group": "Immm", "property": "altermagnetism and spin splitting", "method": {"name": "r²SCAN", "program": "dft", "known_error": "Its classing of a given order agreed with a second analysis for all 137 antiferromagnets in our tests, so it is as sure as the calculated order and structure."}, "caution": "The crystal's structure or ground state is in some doubt; see the notes after the results.", "values": {"is_altermagnet": false, "largest_spin_moment_within_a_sphere_μB": 0.32}, "structure": {"cell": {"a": 4.01, "b": 8.248, "c": 12.012}, "sites": [["Ti", "4g", 0, 0.2634, 0], ["Ti", "8l", 0, 0.241, 0.3316], ["In", "2b", 0, 0.5, 0.5], ["Al", "2c", 0.5, 0.5, 0], ["Al", "4i", 0, 0, 0.1686], ["Al", "4j", 0.5, 0, 0.3305]], "relaxed_in": "r²SCAN", "starting_structure": "a guess, made by putting other elements into another crystal's structure, and relaxing or resizing it with learned potentials"}, "ground_state": {"method": "r²SCAN", "program": "dft", "energy_above_hull_meV_per_atom": 5, "magnetic_order": "antiferromagnetic", "kind_of_order_is_decided_in_this_method": false}, "notes_on_the_results": {"notes": ["In the calculated order, spins are opposed in all of the Ti2–Ti2 pairs at 2.81 Å and in all of the Ti1–Ti2 pairs at 2.85 Å. An element's sites are numbered as they come in the structure. The real crystal's pattern can be another.", "It isn't an altermagnet, since an inversion takes one spin's atoms to the other's, which makes the two spins' bands the same at every k-point. None of the orders that were searched is one.", "The remaining notes are on the crystal's structure and ground state.", "The magnetic order is undecided, since the lowest states are too close to rank with confidence. Only some starts reach its moments, and DFT often gives such a metal moments that the real one lacks, so this one's may not be real."]}}